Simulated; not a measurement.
{"film": "amorphous Ga–Zn oxide (Ga:Zn = 2:1)", "defect": "an oxygen vacancy", "series": "Oxygen vacancies in amorphous Ga–Zn oxide (Ga:Zn = 2:1), from site to site", "method": "Plane-wave PAW DFT in our DFT code, at the one k-point (¼, ¼, ¼) and at the film's own fixed lattice. r²SCAN found the structures, with the middle of a smooth cutoff at 330 eV in the searches and then at 540 eV. HSE06, DD-PBE0 and HISS are single points at those structures, at 510 eV. DD-PBE0 has 1/ε∞ = 0.313 of exact exchange, by the film's calculated ε∞, and HISS is a double range-separated hybrid. An even number of electrons was relaxed without spin, and then tested for a lower magnetic state in r²SCAN, but in the hybrids only at saddles with a narrow gap. \"HSE06, relaxed\" is no single point, but has each structure converged again in HSE06. At each charge DFT relaxed starting structures about the site, and for a full shell that stayed there a learned potential proposed more. The lowest form at the site was taken, which needn't be the lowest in the cell. Where hops were searched, it then settled, step by step, into any lower minimum that it reaches with its electrons kept, either over less than 0.2 eV or, if that minimum is no hop away, by a way no higher than its lowest hop. Values are for the settled form unless they say otherwise. A vacancy lies at that O site of the perfect film which is left over when all O are matched to those by the least movement, so it can move while trapped electrons stay on some of the same metals. An ionised one often settles at another site, and its main level then includes that move. Annealing, which wasn't done, would let an ionised one find lower sites and the glass close up further about it, and so raise its levels. A hop moves an O or H by over 1.5 Å to another site, or changes what an H is bonded to. It keeps any trapped electrons at every minimum and saddle on its way, and in r²SCAN has a barrier back of at least 0.15 eV. Its barrier is r²SCAN's highest saddle over the start, with no zero-point energy or correction for images. Where it has several, those within 0.1 eV of that one were tested too, and some lower ones, as where its prefactor is large. Its rate adds the waiting time over any of them that lengthens the wait by a quarter or more in some method. An untested one may still be the slowest. A rate is along that one way, and counts no time in any minimum but the start. A hop's end may fall further. A single hop may be undone, so these aren't the activation energies of diffusion. Climbing-image nudged elastic bands (NEBs) ran towards the likeliest neighbouring minima. A saddle was sought at each hump, and any that converged was relaxed down both sides, until saddles, or NEBs with no hump, joined the two ends, or a few rounds had run. The lowest hops found are given, with each sort of end in turn. Rates are from harmonic transition-state theory with quantum modes and no thermal expansion, times Skodje and Truhlar's tunnelling factor for a parabolic barrier. A prefactor is one saddle's rate divided by exp(−barrier/kT), so it includes the zero-point energy, which the barrier leaves out. Every method's rate has r²SCAN's prefactor, in which any other mode within 15 cm⁻¹ of zero counts as 15. The modes are the whole cell's, at the lower cutoff. Structures and charges are r²SCAN's. In, Ga and Zn count as bonded to O within 2.65, 2.35 and 2.5 Å, and to H within 2.45, 2.2 and 2.25. A bond to O is broken or made if it passes that by 0.15 Å on both sides. Coordinates are in Å from the O, the vacant site, the H or the middle of two H.", "film's_making": "The film is modelled by 8 cubic, periodic and stoichiometric cells of 168 atoms, with no surface and no hydrogen of their own. A learned potential cooled each from a melt, at 10 K/ps from 1,900 to 700 K, at no pressure. r²SCAN relaxed the cells to zero pressure, though a cube keeps a shear stress of about 1 GPa, and aged them: it put a vacancy (neutral, and +2) or a proton at each O, or a hydride beside each metal atom, relaxed, undid that and relaxed again, and kept any form that was over 0.04 eV lower with no O–O or metal–metal bond. A wider search can still find lower ones. A sputtered or ALD film isn't made so, and its structure may differ.", "known_errors": "At 34 sites r²SCAN's search was repeated with twice the effort and another seed. Of their 50 lowest barriers, 37 stayed within 0.05 eV. The rest moved by a median of 24%, and three several-fold, mostly as the defect began in another form. At the full cutoff and with opposite finite differences, 12 hops' r²SCAN prefactors moved by 0.08 of a decade (root mean square; 20%), but the harmonic approximation itself wasn't tested. Converged again in cells eight times as large, in r²SCAN at the lower cutoff, 61 barriers moved by 0.10 eV (root mean square; 12% of their mean), and most where the defect rearranges the film widely. Nine more had saddles whose filled level lay over r²SCAN's conduction edge or within 0.3 eV of it, and at least four of those ionised. Even with their electrons kept at the defect, the nine fell by 25% on average (17% in HSE06 at those structures), and two by over 75%. At the same structures, 31 r²SCAN barriers differed in VASP by 0.05 eV (root mean square; 6%). Against the RPA at the same structures, 36 barriers of defects with H were on average 12% lower in r²SCAN, and 7 to 8% in HSE06 and DD-PBE0, while HISS's scattered by 12%. For 24 of bare vacancies, the root mean square difference was 5% in HSE06 and DD-PBE0, 10% in r²SCAN and 14% in HISS. ", "lab_check": "We found no measured barrier or rate that is known to be this defect's, so these values are unchecked. Models of films' anneals and transistors' drift that were built on like calculations have missed their tests against measurements.", "cell": {"atoms": "Ga48 Zn24 O96", "side_Å": 12.77, "film's_density_g/cm³": 5.08}, "site": "cell 2, site 149 (Ga3), an O that was chosen at random, apart from its cell's others", "charges": [{"charge": "+2", "start": {"vacant_O_site_in_the_perfect_film": {"its_metals_(and_how_many_O_each_has)": "Ga at 1.89 Å (4 O), Ga at 1.93 Å (4 O), Ga at 1.96 Å (5 O)", "Bader_charge_e": -1.35, "electron's_potential_energy_over_the_mean_at_O_eV": -0.12}}, "search": "11 relaxations at neighbouring places, 17 NEBs and 18 saddles", "hops": [{"hop": "the vacancy moves", "saddles_on_the_way": 1, "at_the_highest": "a rearrangement on the way", "film's_change": {"furthest_move": "O by 1.57 Å", "move_over_0.5_Å": "3 O, 2 Zn and 3 Ga", "bonds_broken": "3 Ga–O and 3 Zn–O", "bonds_made": "1 Ga–O and 3 Zn–O"}, "saddle": {"its_unstable_mode_moves_most": "O", "moving_O's_metals": "Ga at 1.80 Å (4 O), Zn at 1.93 Å (4 O), Ga at 2.32 Å (5 O)", "atoms_within_3.5_Å_of_the_moving_O_xyz": "O 0.00 0.00 0.00; Ga 0.53 -1.32 1.10; Zn -0.21 -0.49 -1.86; Ga -1.74 0.47 1.45; O -1.33 2.02 0.53; Ga 0.50 2.30 0.77; O -0.81 -0.89 2.40; O 0.73 -2.81 0.06; O 1.73 -0.74 -2.54; O 1.58 2.69 -0.69; O 1.28 1.77 2.34; O 1.90 -1.22 2.34; O -1.48 0.66 -2.94", "imaginary_wavenumber_cm⁻¹": 124}, "end": {"metals_about_the_emptied_site": "Ga2Zn"}, "end_over_the_start_eV": {"r²SCAN": -0.36, "HSE06": -0.36, "DD-PBE0": -0.39, "HISS": -0.52, "HSE06, relaxed": -0.36}, "barrier_eV": {"r²SCAN": 0.25, "HSE06": 0.29, "DD-PBE0": 0.32, "HISS": 0.32, "HSE06, relaxed": 0.29}, "barrier's_range_across_methods": {"eV": 0.08, "percent_of_their_mean": 26}, "zero-point_change_eV": -0.02, "rates": {"100 °C": {"prefactor_THz": 15.0, "log10_of_the_rate_per_second": {"r²SCAN": 9.8, "HSE06": 9.3, "DD-PBE0": 8.9, "HISS": 8.8, "HSE06, relaxed": 9.3}, "range_in_decades": 1.0}, "250 °C": {"prefactor_THz": 14.0, "log10_of_the_rate_per_second": {"r²SCAN": 10.8, "HSE06": 10.4, "DD-PBE0": 10.1, "HISS": 10.0, "HSE06, relaxed": 10.4}, "range_in_decades": 0.7}, "400 °C": {"prefactor_THz": 14.0, "log10_of_the_rate_per_second": {"r²SCAN": 11.3, "HSE06": 11.0, "DD-PBE0": 10.8, "HISS": 10.7, "HSE06, relaxed": 11.0}, "range_in_decades": 0.6}}}, {"hop": "the vacancy moves", "saddles_on_the_way": 1, "film's_change": {"furthest_move": "O by 1.80 Å", "move_over_0.5_Å": "4 O, 3 Ga and 2 Zn", "bonds_broken": "3 Ga–O and 4 Zn–O", "bonds_made": "2 Ga–O and 3 Zn–O"}, "saddle": {"its_unstable_mode_moves_most": "Ga", "moving_O's_metals": "Ga at 1.81 Å (4 O), Ga at 1.85 Å (4 O)", "atoms_within_3.5_Å_of_the_moving_O_xyz": "O 0.00 0.00 0.00; Ga -1.25 -1.28 -0.27; Ga 1.72 -0.63 0.25; Ga -0.84 2.25 -0.28; O 2.54 0.94 0.67; O -2.23 -1.00 1.39; O 1.91 -1.63 -1.34; O 0.32 2.74 1.00; Zn -0.88 -0.33 2.81; O 0.95 0.22 2.85; O -2.56 1.65 -0.43; O -0.73 -2.87 -0.90; O -2.73 -0.86 -1.24; O -0.05 2.54 -1.94; Ga 1.34 1.91 2.25; Ga 1.64 -0.76 -2.89; Ga -3.43 0.16 0.20", "imaginary_wavenumber_cm⁻¹": 69}, "end": {"metals_about_the_emptied_site": "Ga2Zn2"}, "end_over_the_start_eV": {"r²SCAN": 0.32, "HSE06": 0.29, "DD-PBE0": 0.25, "HISS": 0.05, "HSE06, relaxed": 0.29}, "barrier_eV": {"r²SCAN": 0.57, "HSE06": 0.56, "DD-PBE0": 0.56, "HISS": 0.47, "HSE06, relaxed": 0.56}, "barrier's_range_across_methods": {"eV": 0.1, "percent_of_their_mean": 18}, "zero-point_change_eV": 0.02, "rates": {"100 °C": {"prefactor_THz": 1.6, "log10_of_the_rate_per_second": {"r²SCAN": 4.5, "HSE06": 4.7, "DD-PBE0": 4.6, "HISS": 5.8, "HSE06, relaxed": 4.6}, "range_in_decades": 1.3}, "250 °C": {"prefactor_THz": 1.9, "log10_of_the_rate_per_second": {"r²SCAN": 6.8, "HSE06": 6.9, "DD-PBE0": 6.9, "HISS": 7.7, "HSE06, relaxed": 6.9}, "range_in_decades": 0.9}, "400 °C": {"prefactor_THz": 2.1, "log10_of_the_rate_per_second": {"r²SCAN": 8.1, "HSE06": 8.1, "DD-PBE0": 8.1, "HISS": 8.8, "HSE06, relaxed": 8.1}, "range_in_decades": 0.7}}}, {"hop": "the vacancy moves", "saddles_on_the_way": 2, "at_the_highest": "a rearrangement on the way", "film's_change": {"furthest_move": "O by 2.44 Å", "move_over_0.5_Å": "3 O, 5 Ga and 2 Zn", "bonds_broken": "5 Ga–O and 2 Zn–O", "bonds_made": "4 Ga–O and 2 Zn–O"}, "saddle": {"its_unstable_mode_moves_most": "Ga", "moving_O's_metals": "Ga at 1.88 Å (4 O), Ga at 1.96 Å (5 O)", "atoms_within_3.5_Å_of_the_moving_O_xyz": "O 0.00 0.00 0.00; Ga -0.93 1.63 -0.04; Ga -0.97 -1.61 0.56; Ga 1.83 -1.06 1.17; Ga 1.42 -0.83 -1.85; O 0.36 -1.76 1.99; O 1.98 -1.90 -0.52; O 0.07 2.49 -1.30; O -2.52 -1.32 -0.50; O 2.45 0.70 1.41; O -2.72 1.33 0.01; O -0.04 -1.01 -2.90; Zn -2.03 -1.05 -2.30; O -2.21 -1.22 2.07; O -0.63 -3.21 -0.36; O 2.45 0.59 -2.29; Ga -3.32 -0.27 0.78", "imaginary_wavenumber_cm⁻¹": 120}, "end": {"metals_about_the_emptied_site": "Ga2Zn"}, "end_over_the_start_eV": {"r²SCAN": 1.07, "HSE06": 1.13, "DD-PBE0": 1.19, "HISS": 1.22, "HSE06, relaxed": 1.13}, "barrier_eV": {"r²SCAN": 1.36, "HSE06": 1.45, "DD-PBE0": 1.51, "HISS": 1.53, "HSE06, relaxed": 1.45}, "barrier's_range_across_methods": {"eV": 0.17, "percent_of_their_mean": 12}, "zero-point_change_eV": -0.01, "rates": {"100 °C": {"prefactor_THz": 4.7, "log10_of_the_rate_per_second": {"r²SCAN": -5.7, "HSE06": -6.9, "DD-PBE0": -7.8, "HISS": -8.0, "HSE06, relaxed": -6.9}, "range_in_decades": 2.3}, "250 °C": {"prefactor_THz": 4.4, "log10_of_the_rate_per_second": {"r²SCAN": -0.5, "HSE06": -1.3, "DD-PBE0": -1.9, "HISS": -2.1, "HSE06, relaxed": -1.3}, "range_in_decades": 1.6}, "400 °C": {"prefactor_THz": 4.3, "log10_of_the_rate_per_second": {"r²SCAN": 2.4, "HSE06": 1.8, "DD-PBE0": 1.3, "HISS": 1.2, "HSE06, relaxed": 1.8}, "range_in_decades": 1.3}}}]}, {"charge": "0", "start": {"vacant_O_site_in_the_perfect_film": {"its_metals_(and_how_many_O_each_has)": "Ga at 1.89 Å (4 O), Ga at 1.93 Å (4 O), Ga at 1.96 Å (5 O)", "Bader_charge_e": -1.35, "electron's_potential_energy_over_the_mean_at_O_eV": -0.12}, "trapped_electrons": {"of_the_highest_filled_level": "Ga with 3 O has 21% (and gains 0.69 e), Ga with 4 O has 16% (and gains 0.51 e)", "closest_of_those_metals": "Ga–Ga at 2.57 Å, against 3.21 in the perfect film"}}, "search": "12 relaxations at neighbouring places, 15 NEBs and 18 saddles", "ionising": "It can give electrons to the conduction band. In r²SCAN the lowest such way found has its top 0.57 eV over the start. That is only an upper bound, and has no rate, since the band lies well over its true edge at this k-point.", "hops": "None with a converged saddle and its electrons trapped all the way was found within about 3.5 eV, which doesn't show that there is none."}], "note_on_the_runs": "A run of rough relaxations has up to four, with the time of all and the steps of the longest.", "run_times": ["rough r²SCAN relaxations of a search, in our DFT code, 6 runs (167 atoms): 397 to 593 s each on 4 vCPUs (AMD EPYC, Intel Xeon).", "rough r²SCAN bands, with their saddles and descents, in our DFT code, 32 runs (167 atoms): 212 to 8,085 s each on 4 vCPUs (AMD EPYC, Intel Xeon).", "r²SCAN saddle search and single point, in our DFT code, 4 runs (167 atoms): 191 to 560 s each on 8 vCPUs (AMD EPYC, Intel Xeon).", "single points in HSE06, DD-PBE0, HISS, with the search for lower states, in our DFT code, 6 runs (167 atoms): 37 to 51 s each on one H100.", "HSE06 saddle search and single point, in our DFT code, 3 runs (167 atoms): 27 to 28 s each on one H100.", "r²SCAN relaxation and single point, in our DFT code, 3 runs (167 atoms): 143 to 546 s each on 8 vCPUs (AMD EPYC, Intel Xeon).", "HSE06 relaxation and single point, in our DFT code, 3 runs (167 atoms): 24 to 26 s each on one H100.", "the whole cell's rough r²SCAN force constants, by finite differences, in our DFT code, 3 runs (167 atoms): 153 to 191 s each on one H100.", "the whole cell's rough r²SCAN force constants, by finite differences, in our DFT code (167 atoms): 9,928 s on 4 vCPUs (AMD EPYC)."]}